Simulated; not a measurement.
{"series": "Diffusion of B along the Σ13 (510)[001] symmetric tilt boundary of metals", "what_changes": "the host", "about": "These values are gathered from the members' own records, and the series may have further members that aren't given here. A pair of members is compared in the methods that have both. The methods disagree on it if two put it in opposite orders, each by more than any stated margin, and it's otherwise too close to tell if one is within that margin. Signs are counted likewise. A percentage is null where the mean size is within the margin. Agreement between methods doesn't show that they're right.", "quantities": [{"quantity": "activation energy in the easiest direction, in eV", "methods_and_checks": ["r²SCAN forms and saddles in the DFT code, from a learned potential's search, with the other methods as single points on those structures, scaled to their own lattices. They're at 0 K, with one defect in a small periodic cell. Each activation energy counts from the lowest state in its own cell, so a boundary that binds the mover can have a higher one than the crystal and still carry more. H, B, C, N and O were made to travel only as interstitials. This sort missed its lab check, of activation energies in metals. Differences between guests in one metal were off by 0.41 eV, or 148% of their measured size. Differences between metals' self-diffusion were off by 0.50 eV, or 54% of their measured size. Most guests' measurements are of the triple product, which includes segregation, and were compared with the route's top over the guest in the perfect crystal. The median of three of our higher-energy boundaries stood for a polycrystal. Each was taken in its easiest direction, though a real polycrystal needs the harder ones too."], "members": [{"member": "Mo (bcc)", "r²SCAN": 2.8, "PBEsol": 2.81, "RPBE": 2.6}, {"member": "W (bcc)", "r²SCAN": 3.16, "PBEsol": 3.11, "RPBE": 2.9}], "agreement": {"margin": 0.05, "all methods": {"on_each_member's_sign": {"agree": 2, "disagree": 0}, "on_each_pair's_order": {"agree": 1, "disagree": 0}}, "PBEsol against r²SCAN": {"on_each_member's_sign": {"agree": 2, "disagree": 0}, "on_each_pair's_order": {"agree": 1, "disagree": 0}, "mean_difference": -0.02, "mean_absolute_difference_as_percent_of_the_mean_size": 1.0, "mean_absolute_difference_in_changes_between_members_as_percent_of_their_mean_size": 16.7}, "RPBE against r²SCAN": {"on_each_member's_sign": {"agree": 2, "disagree": 0}, "on_each_pair's_order": {"agree": 1, "disagree": 0}, "mean_difference": -0.23, "mean_absolute_difference_as_percent_of_the_mean_size": 7.7, "mean_absolute_difference_in_changes_between_members_as_percent_of_their_mean_size": 16.7}}}, {"quantity": "segregation energy of the lowest state, in eV (negative where it's bound)", "methods_and_checks": ["r²SCAN forms and saddles in the DFT code, from a learned potential's search, with the other methods as single points on those structures, scaled to their own lattices. They're at 0 K, with one defect in a small periodic cell. Each activation energy counts from the lowest state in its own cell, so a boundary that binds the mover can have a higher one than the crystal and still carry more. H, B, C, N and O were made to travel only as interstitials. This sort missed its lab check, of activation energies in metals. Differences between guests in one metal were off by 0.41 eV, or 148% of their measured size. Differences between metals' self-diffusion were off by 0.50 eV, or 54% of their measured size. Most guests' measurements are of the triple product, which includes segregation, and were compared with the route's top over the guest in the perfect crystal. The median of three of our higher-energy boundaries stood for a polycrystal. Each was taken in its easiest direction, though a real polycrystal needs the harder ones too."], "members": [{"member": "Mo (bcc)", "r²SCAN": -3.96, "PBEsol": -3.95, "RPBE": -3.64}, {"member": "W (bcc)", "r²SCAN": -4.8, "PBEsol": -4.68, "RPBE": -4.37}], "agreement": {"margin": 0.05, "all methods": {"on_each_member's_sign": {"agree": 2, "disagree": 0}, "on_each_pair's_order": {"agree": 1, "disagree": 0}}, "PBEsol against r²SCAN": {"on_each_member's_sign": {"agree": 2, "disagree": 0}, "on_each_pair's_order": {"agree": 1, "disagree": 0}, "mean_difference": 0.065, "mean_absolute_difference_as_percent_of_the_mean_size": 1.5, "mean_absolute_difference_in_changes_between_members_as_percent_of_their_mean_size": 13.1}, "RPBE against r²SCAN": {"on_each_member's_sign": {"agree": 2, "disagree": 0}, "on_each_pair's_order": {"agree": 1, "disagree": 0}, "mean_difference": 0.375, "mean_absolute_difference_as_percent_of_the_mean_size": 8.6, "mean_absolute_difference_in_changes_between_members_as_percent_of_their_mean_size": 13.1}}}, {"quantity": "activation energy in the easiest direction less the perfect crystal's, in eV", "methods_and_checks": ["r²SCAN forms and saddles in the DFT code, from a learned potential's search, with the other methods as single points on those structures, scaled to their own lattices. They're at 0 K, with one defect in a small periodic cell. Each activation energy counts from the lowest state in its own cell, so a boundary that binds the mover can have a higher one than the crystal and still carry more. H, B, C, N and O were made to travel only as interstitials. This sort missed its lab check, of activation energies in metals. Differences between guests in one metal were off by 0.41 eV, or 148% of their measured size. Differences between metals' self-diffusion were off by 0.50 eV, or 54% of their measured size. Most guests' measurements are of the triple product, which includes segregation, and were compared with the route's top over the guest in the perfect crystal. The median of three of our higher-energy boundaries stood for a polycrystal. Each was taken in its easiest direction, though a real polycrystal needs the harder ones too."], "members": [{"member": "Mo (bcc)", "r²SCAN": 1.52, "PBEsol": 1.58, "RPBE": 1.4}, {"member": "W (bcc)", "r²SCAN": 1.46, "PBEsol": 1.51, "RPBE": 1.33}], "agreement": {"margin": 0.05, "all methods": {"on_each_member's_sign": {"agree": 2, "disagree": 0}, "on_each_pair's_order": {"agree": 1, "disagree": 0}}, "PBEsol against r²SCAN": {"on_each_member's_sign": {"agree": 2, "disagree": 0}, "on_each_pair's_order": {"agree": 1, "disagree": 0}, "mean_difference": 0.055, "mean_absolute_difference_as_percent_of_the_mean_size": 3.7, "mean_absolute_difference_in_changes_between_members_as_percent_of_their_mean_size": 16.7}, "RPBE against r²SCAN": {"on_each_member's_sign": {"agree": 2, "disagree": 0}, "on_each_pair's_order": {"agree": 1, "disagree": 0}, "mean_difference": -0.125, "mean_absolute_difference_as_percent_of_the_mean_size": 8.4, "mean_absolute_difference_in_changes_between_members_as_percent_of_their_mean_size": 16.7}}}, {"quantity": "activation energy of that mover's dilute flux in the easiest direction less the perfect crystal's, in eV (with the segregation energy counted)", "methods_and_checks": ["r²SCAN forms and saddles in the DFT code, from a learned potential's search, with the other methods as single points on those structures, scaled to their own lattices. They're at 0 K, with one defect in a small periodic cell. Each activation energy counts from the lowest state in its own cell, so a boundary that binds the mover can have a higher one than the crystal and still carry more. H, B, C, N and O were made to travel only as interstitials. This sort missed its lab check, of activation energies in metals. Differences between guests in one metal were off by 0.41 eV, or 148% of their measured size. Differences between metals' self-diffusion were off by 0.50 eV, or 54% of their measured size. Most guests' measurements are of the triple product, which includes segregation, and were compared with the route's top over the guest in the perfect crystal. The median of three of our higher-energy boundaries stood for a polycrystal. Each was taken in its easiest direction, though a real polycrystal needs the harder ones too."], "members": [{"member": "Mo (bcc)", "r²SCAN": -2.44, "PBEsol": -2.38, "RPBE": -2.23}, {"member": "W (bcc)", "r²SCAN": -3.35, "PBEsol": -3.17, "RPBE": -3.04}], "agreement": {"margin": 0.05, "all methods": {"on_each_member's_sign": {"agree": 2, "disagree": 0}, "on_each_pair's_order": {"agree": 1, "disagree": 0}}, "PBEsol against r²SCAN": {"on_each_member's_sign": {"agree": 2, "disagree": 0}, "on_each_pair's_order": {"agree": 1, "disagree": 0}, "mean_difference": 0.12, "mean_absolute_difference_as_percent_of_the_mean_size": 4.1, "mean_absolute_difference_in_changes_between_members_as_percent_of_their_mean_size": 13.2}, "RPBE against r²SCAN": {"on_each_member's_sign": {"agree": 2, "disagree": 0}, "on_each_pair's_order": {"agree": 1, "disagree": 0}, "mean_difference": 0.26, "mean_absolute_difference_as_percent_of_the_mean_size": 9.0, "mean_absolute_difference_in_changes_between_members_as_percent_of_their_mean_size": 11.0}}}]}